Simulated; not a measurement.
{"formula": "Hf3Mn3Ge2Si", "space_group": "P-62m", "property": "magnetic ground state among collinear orders", "method": {"name": "r²SCAN", "program": "dft", "known_error": "On metals of V to Ni other than oxides and halides in our tests, it told rightly whether a magnet has a net moment or is an antiferromagnet in 82 of 96, made strong magnets' net moments 14% too large on average, and gave moments to 13 of 22 that have no magnetic order. Its competing phases and elements may have used any of our builds. Put on one zero, their energies agreed within 0.13 meV per atom in nine of ten, but about one magnetic run in fifty ended in another state."}, "notes": ["The moments are spins alone, and a site's is that within a sphere whose radius is about 0.4 of its atom's shortest bond.", "The values with spin–orbit coupling rest on a further run, with no atom moved and the spins started along c. All the others leave it out.", "The polarisation is averaged over about 0.1 eV.", "Moments that are too large can reverse the polarisation's sign, as they do in iron.", "In our tests r²SCAN made most magnetic metals' net moments too large, a few by over half. A weak moment can be several times too large, and even a large one may not be real.", "r²SCAN's large moments on Mn made several metals' volumes over 5% too large in our tests."], "caution": "Some of these results are doubtful; see the notes after them.", "structure": {"cell": {"a": 6.687, "c": 3.762}, "sites": [["Hf", "3f", 0.41, 0, 0], ["Mn", "3g", 0.7613, 0, 0.5], ["Ge", "2d", "1/3", "2/3", 0.5], ["Si", "1a", 0, 0, 0]], "relaxed_in": "r²SCAN", "starting_structure": "a guess, made by putting other elements into another crystal's structure, and relaxing or resizing it with learned potentials"}, "values": {"magnetic_order": "ferromagnetic", "kind_of_order_is_decided_in_this_method": true, "net_moment_μB_per_formula_unit": 8.11, "magnetisation_T": 0.65, "site_moments_μB": {"Hf": -0.27, "Mn": 3.19, "Si": -0.09}, "spin_polarisation_at_fermi_level_percent": 55, "with_spin_orbit": {"sizes_of_spin_moments_μB": {"Hf": 0.27, "Mn": 3.19}, "net_spin_moment_μB_per_formula_unit": 8.14}, "without_it_on_the_same_k_points": {"sizes_of_spin_moments_μB": {"Hf": 0.27, "Mn": 3.19}, "net_spin_moment_μB_per_formula_unit": 8.13}, "list_of_orders": [{"order": "parallel spins", "energy_meV_per_magnetic_atom": 0}, {"order": "spins opposed in none of the Mn–Mn pairs at 2.76 Å, none at 3.76 Å and 2/3 at 4.51 Å", "energy_meV_per_magnetic_atom": 84}, {"order": "spins opposed in none of the Mn–Mn pairs at 2.76 Å, half at 3.76 Å and none at 4.51 Å", "energy_meV_per_magnetic_atom": 90}, {"order": "spins opposed in none of the Mn–Mn pairs at 2.76 Å, all at 3.76 Å and 2/3 at 4.51 Å", "energy_meV_per_magnetic_atom": 130}]}, "ground_state": {"method": "r²SCAN", "program": "dft", "energy_above_hull_meV_per_atom": 0}, "notes_on_the_results": {"notes": ["By their coarse meshes of k-points, the list's energies can be several meV off.", "The opposed moments on Hf are too small to count in the order's name, and over 0.5 μB they would make it ferrimagnetic.", "This is the lowest state found from ten collinear starts. The list's distances and energies, per Mn, are from rougher runs with fewer k-points, on the structure relaxed from parallel spins. With the two compared states relaxed and with the full k-points, the best other state lies 80 meV per Mn higher. The list leaves out further states, from +161 up."]}}